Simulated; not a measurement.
{"material": "Cmcm Fe₃Al₂Si₄(001) on P-3m1 La₂O₃(0001)", "family": "metals on semiconductors and insulators", "design": {"substrate": "La2O3", "film": "Fe3Al2Si4", "fit": 1}, "method": "One abrupt interface between two stoichiometric slabs in vacuum, at 0 K, with the film strained to the substrate. Indices are on the axes of each space group's standard setting. Each crystal was relaxed beforehand in r²SCAN+rVV10 in VASP. The learned potential PET-MAD ranked its faces and endings, and with D3 chose the arrangement, and but for magnetic metals and some other magnets set the film's thinning and inner displacements and each slab's far face, which DFT holds as they are. r²SCAN+rVV10 in our DFT code (PAW, 480 eV, dipole correction) relaxed up to 6 Å on each side of the interface, and the same atoms of each slab alone, for up to three pairs of endings. The values are those of the pair with the highest work of separation less the cost of its two cuts, which is the potential's less what the bare slabs gain in DFT. Band edges are those of the unstrained bulk crystals in HSE06, plus any spin–orbit shift from r²SCAN in VASP, lined up by the atoms' potentials in each slab's middle, and followed to the interface along any field there.", "check_against_measurements": {"summary": "The barriers were compared with published measurements on 249 pairs, whatever face was measured and with a pair's two barriers related by its measured gap, and were 0.45 eV off for electrons and 0.53 for holes (root mean square), with the largest misses on wide gaps. Their differences between two substrates under one metal beat predicting none, though for electrons only narrowly without the gaps of over 5 eV, but those between two metals on one substrate didn't: they were 0.44 eV off against 0.38, though 70% of those measured at 0.2 eV or more had the right sign. The works were compared with those of 62 pairs, mostly from liquid drops on ceramics or glass and then raised by 28% (the median by which the solid metals' calculated surface energies exceed their liquids' measured surface tensions), and were 0.76 J/m² too high on average, most of all on nitrides, SiC and diamond, and their differences were worse than predicting none (1.04 against 0.54 J/m²). The dipole is unchecked. Where two metals' barriers were calculated to differ by 0.65 eV or more, the measured difference was typically a third of that, so a ranking of metals is the calculation's, and may not hold in real contacts. The 25 electron barriers that were calculated at 0.6 eV or less, with 1.5 eV or more for holes, were 0.5 eV too low on average. About a fifth of the library was added after this comparison: most of its magnets, ordered alloys and semimetals, every crystal of over 24 atoms, and those with Pr, Nd or a noble gas. Eleven electron barriers with those metals, seven of them Cr's, were then 0.77 eV off, or 0.43 without Cr on BN, which was 2.2 eV too low. Three more were stopped unfinished.", "properties": {"electron barrier": {"bar": "missed, with an error in a change of substrate of 0.63 eV, against a bar of 0.40 and 1.31 for predicting no change", "least_change_taken_as_resolved": "0.65 eV"}, "hole barrier": {"bar": "missed, with an error in a change of substrate of 0.80 eV, against a bar of 0.40 and 1.71 for predicting no change", "least_change_taken_as_resolved": "0.8 eV"}}, "failed": {"a barrier's change between two metals on one substrate": "an error of 0.44 eV, against a bar of 0.40 and 0.38 for predicting no change", "work of separation": "an error in a change of 1.04 J/m², against a bar of 0.45 and 0.54 for predicting no change"}}, "known_limit": "Against measurements of liquid metals on crystals with a gap, this method's works of separation did worse than predicting no change. They are those of ideal, clean faces, and can be many times the measured ones, above all on diamond, SiC and nitrides.", "warnings": ["Nothing tests how far the two crystals would react in time, or whether this interface could be grown. Other faces, endings or oxygen contents can give very different values."], "substrate": {"formula": "La2O3", "space_group": "P-3m1", "lattice_lengths_A": [3.924, 3.924, 6.077], "face": "(0001)", "cells_in_the_ending": 1, "outer_planes_before_relaxing": "O, La at 0.7 Å, O at 2.1 Å", "on_the_relaxed_bare_face": "each element's outermost atom lies at a depth of 0.0 Å for O and 0.6 Å for La", "hse06_gap_eV": 5.27, "r2scan_rvv10_gap_without_spin_orbit_coupling_eV": 4.18, "spin_orbit_coupling_included": true, "bare_ionisation_energy_eV": 6.37, "bare_electron_affinity_eV": 1.09}, "film": {"formula": "Fe3Al2Si4", "space_group": "Cmcm", "lattice_lengths_A": [3.621, 12.104, 9.961], "face": "(001)", "cells_in_the_ending": 1, "outer_planes_before_relaxing": "Si₂, FeAl at 1.3 Å, FeSi₂ at 2.6 Å", "on_the_relaxed_bare_face": "each element's outermost atom lies at a depth of 0.0 Å for Si, 0.9 Å for Al and 1.2 Å for Fe", "note": "The lattice lengths are the unstrained crystal's, and the bare levels the strained film's.", "bare_work_function_eV": 4.57}, "fit": "5 cells of Fe₃Al₂Si₄(001) on 8 of La₂O₃(0001), with [310] along [11-20], in 106.7 Å² and 255 atoms; the film is strained by +0.9% and −3.5% in the plane and +1.0% along its normal", "values": {"electron_barrier_eV": 1.93, "hole_barrier_eV": 3.34, "work_of_separation_J_per_m2": 1.8, "shortest_distance_across_A": 1.65, "interface_dipole_eV": 1.55}, "standard_errors": {"work_of_separation_J_per_m2": 0.04, "electron_barrier_eV": 0.24, "hole_barrier_eV": 0.24, "interface_dipole_eV": 0.03, "shortest_distance_across_A": 0.06}, "definitions": {"electron_barrier_eV": "The substrate's conduction edge less the Fermi level.", "hole_barrier_eV": "The Fermi level less the substrate's valence edge.", "work_of_separation_J_per_m2": "The energy to part the interface into two relaxed slabs, with the film still strained.", "shortest_distance_across_A": "The shortest distance between an atom of the substrate and one of the film.", "interface_dipole_eV": "How far joining raises the film's levels against the substrate's, from where a common vacuum level puts them.", "standard_errors": "Rough allowances for tied endings, a field in a slab, charge in r²SCAN's bands or a semimetal's gap on the k-mesh. They aren't statistical, and leave out the method's own error."}, "search": ["the learned potential PET-MAD, with D3's dispersion, relaxed 48 placings of 3 pairs of endings, and has a work of separation of 2.08 J/m² for this one", "La₂O₃ ends, before relaxing and in one cell of its face, in O, La at 0.7 Å, O at 2.1 Å", "Fe₃Al₂Si₄ ends, before relaxing and in one cell of its face, in Si₂, FeAl at 1.3 Å, FeSi₂ at 2.6 Å"], "other_endings": ["in the same DFT with Fe₃Al₂Si₄ ending in FeAl, FeSi₂ at 1.4 Å, FeAl at 2.7 Å, which ranks 0.05 J/m² behind: electron barrier 1.45 eV, hole barrier 3.82 eV, dipole +1.48 eV and work of separation 1.73 J/m², with a bare work function of 4.02 eV for Fe₃Al₂Si₄ and Al–O nearest across (its joined cell's furthest atom, of Fe, moved 0.97 Å)", "in the same DFT with Fe₃Al₂Si₄ ending in Si, FeAl at 1.0 Å, FeSi₂ at 2.4 Å (the cut goes through a plane of Si₂, and leaves it partly filled, with Si), which ranks 0.67 J/m² behind: electron barrier 2.04 eV, hole barrier 3.23 eV, dipole +1.89 eV and work of separation 1.20 J/m², with a bare work function of 5.02 eV for Fe₃Al₂Si₄ and Si–O nearest across (its joined cell's furthest atom, of O, moved 1.08 Å; less sure, for a rearranged bare slab)", "another pair of endings ties with the first, in this ranking or in the potential's alone, so its values could have come first"], "bonding": "shortest distance across 1.65 Å (Si–O, the film's atom first); contacts within 1.17 times their covalent radii and 0.7 Å of both atoms' shortest: Si–O 3.7 per nm² at 1.65–1.67 Å, Si–La 9.4 per nm² at 3.12–3.62 Å, Al–La 2.8 per nm² at 3.56–3.79 Å", "structure": {"cell_A": [[-7.848, 0.0, 0.0], [3.924, -13.593, 0.0], [0.0, 0.0, 46.08]], "symbols": "O La O La O O La O La O O La O La O O La O La O O La O La O O La O La O O La O La O O La O La O O La O La O O La O La O O La O La O O La O La O O La O La O O La O La O O La O La O O La O La O O La O La O O La O La O O La O La O O La O La O O La O La O O La O La O O La O La O O La O La O Al Fe Fe Si Si Fe Al Si Si Al Fe Fe Si Si Fe Al Si Si Al Fe Fe Si Si Fe Al Si Si Al Fe Fe Si Si Fe Al Si Si Al Fe Fe Si Si Fe Al Si Si Al Fe Fe Si Si Fe Al Si Si Al Fe Fe Si Si Fe Al Si Si Al Fe Fe Si Si Fe Al Si Si Al Fe Fe Si Si Fe Al Si Si Al Fe Fe Si Si Fe Al Si Si Al Fe Fe Si Si Fe Al Si Si Al Fe Fe Si Si Fe Al Si Si Al Fe Fe Si Si Fe Al Si Si Al Fe Fe Si Si Fe Al Si Si Al Fe Fe Si Si Fe Al Si Si", "substrate_atoms": 120, "positions_from_the_learned_potential_A": [[-1.96, -7.93, 6.82], [-0.0, -9.07, 7.45], [-1.96, -10.19, 8.98], [-1.96, -7.93, 10.48], [0.0, -9.06, 11.15], [-1.96, -7.93, 12.91], [0.0, -9.06, 13.57], [-1.96, -10.2, 15.06], [-1.96, -7.93, 16.55], [0.0, -9.06, 17.21], [-1.97, -7.87, 19.13], [0.09, -9.09, 19.66], [-1.46, -10.01, 21.15], [-1.78, -8.06, 22.62], [-0.14, -9.42, 23.73], [-3.93, -4.53, 6.82], [-1.96, -5.67, 7.45], [-3.92, -6.79, 8.98], [-3.93, -4.53, 10.48], [-1.96, -5.66, 11.15], [-3.92, -4.53, 12.91], [-1.96, -5.66, 13.57], [-3.92, -6.8, 15.06], [-3.92, -4.53, 16.55], [-1.96, -5.66, 17.21], [-3.97, -4.49, 19.18], [-2.0, -5.61, 19.66], [-4.54, -6.48, 21.42], [-3.83, -4.57, 22.5], [-1.87, -5.83, 22.13], [-5.89, -1.14, 6.82], [-3.93, -2.27, 7.45], [-5.88, -3.39, 8.98], [-5.89, -1.13, 10.48], [-3.92, -2.26, 11.15], [-5.89, -1.13, 12.91], [-3.92, -2.27, 13.57], [-5.89, -3.4, 15.06], [-5.89, -1.13, 16.55], [-3.92, -2.27, 17.21], [-5.91, -1.09, 19.22], [-3.91, -2.18, 19.68], [-6.52, -3.59, 21.32], [-6.13, -1.14, 22.53], [-4.22, -2.32, 22.17], [1.96, -7.93, 6.82], [-3.93, -9.07, 7.45], [1.96, -10.19, 8.98], [1.96, -7.93, 10.48], [-3.92, -9.06, 11.15], [1.96, -7.93, 12.91], [-3.92, -9.06, 13.57], [1.96, -10.2, 15.06], [1.96, -7.93, 16.55], [-3.92, -9.06, 17.21], [2.07, -7.95, 18.99], [-3.89, -9.05, 19.73], [1.76, -10.61, 21.33], [2.09, -7.83, 22.91], [-3.89, -9.1, 22.29], [-0.0, -4.53, 6.82], [-5.89, -5.67, 7.45], [0.0, -6.79, 8.98], [-0.0, -4.53, 10.48], [-5.88, -5.66, 11.15], [0.0, -4.53, 12.91], [-5.89, -5.66, 13.57], [0.0, -6.8, 15.06], [0.0, -4.53, 16.55], [-5.89, -5.66, 17.21], [-0.09, -4.59, 18.97], [-5.98, -5.69, 19.7], [0.4, -7.26, 21.46], [-0.12, -4.49, 22.85], [-5.72, -4.96, 23.93], [-1.96, -1.14, 6.82], [-0.0, -2.27, 7.45], [-1.96, -3.39, 8.98], [-1.96, -1.13, 10.48], [0.0, -2.26, 11.15], [-1.96, -1.13, 12.91], [0.0, -2.27, 13.57], [-1.96, -3.4, 15.06], [-1.96, -1.13, 16.55], [0.0, -2.27, 17.21], [-2.0, -1.18, 18.92], [-0.09, -2.32, 19.7], [-1.75, -3.22, 21.35], [-2.21, -1.25, 22.71], [-0.09, -2.13, 23.85], [-0.0, -11.33, 6.82], [1.96, -12.47, 7.45], [0.0, -13.59, 8.98], [-0.0, -11.33, 10.48], [1.96, -12.46, 11.15], [0.0, -11.33, 12.91], [1.96, -12.46, 13.57], [-3.92, 0.0, 15.06], [0.0, -11.33, 16.55], [1.96, -12.46, 17.21], [0.04, -11.35, 18.93], [1.98, -12.52, 19.66], [0.29, -13.44, 21.13], [-0.11, -11.49, 22.53], [1.79, -12.59, 23.75], [-3.93, -11.33, 6.82], [-1.96, -12.47, 7.45], [-3.92, -13.59, 8.98], [-3.93, -11.33, 10.48], [-1.96, -12.46, 11.15], [-3.92, -11.33, 12.91], [-1.96, -12.46, 13.57], [0.0, 0.0, 15.06], [-3.92, -11.33, 16.55], [-1.96, -12.46, 17.21], [-3.86, -11.29, 19.14], [-1.86, -12.38, 19.66], [-0.48, -0.34, 21.39], [-4.14, -11.35, 22.7], [-2.2, -12.48, 22.18], [-0.26, -4.61, 39.26], [-3.99, -5.68, 39.02], [-2.17, -3.98, 37.82], [-1.94, -6.21, 38.16], [-3.64, -7.85, 37.99], [-3.94, -5.63, 36.64], [-0.19, -4.62, 36.49], [-2.46, -4.25, 35.54], [-2.52, -6.76, 35.29], [-4.77, -6.37, 34.3], [-1.03, -5.37, 34.14], [-2.8, -7.02, 32.89], [-2.98, -4.78, 32.89], [-1.36, -3.11, 32.9], [-1.03, -5.38, 31.65], [-4.78, -6.37, 31.49], [-2.51, -6.76, 30.53], [-2.46, -4.25, 30.28], [-0.22, -4.64, 29.3], [-3.94, -5.64, 29.17], [-2.19, -3.97, 27.9], [-1.97, -6.21, 27.88], [-3.6, -7.89, 27.83], [-3.96, -5.61, 26.76], [-0.22, -4.56, 26.45], [-2.56, -4.31, 25.49], [-2.96, -7.04, 25.35], [-2.61, -1.9, 39.26], [-6.34, -2.96, 39.02], [-4.53, -1.26, 37.82], [-4.3, -3.49, 38.16], [-5.99, -5.14, 37.99], [-6.29, -2.91, 36.64], [-2.54, -1.9, 36.49], [-4.81, -1.53, 35.54], [-4.87, -4.04, 35.29], [0.72, -3.65, 34.3], [-3.38, -2.65, 34.14], [-5.15, -4.3, 32.89], [-5.34, -2.06, 32.89], [-3.71, -0.39, 32.9], [-3.38, -2.66, 31.65], [0.72, -3.65, 31.49], [-4.87, -4.04, 30.53], [-4.82, -1.53, 30.27], [-2.57, -1.91, 29.29], [-6.3, -2.92, 29.16], [-4.53, -1.25, 27.88], [-4.32, -3.48, 27.93], [-5.99, -5.16, 27.97], [-6.29, -2.93, 26.72], [-2.55, -1.88, 26.39], [-4.87, -1.59, 25.49], [-5.32, -4.45, 25.44], [-3.4, -10.05, 39.26], [0.72, -11.12, 39.02], [2.54, -9.41, 37.82], [2.76, -11.64, 38.16], [1.07, -13.29, 37.99], [0.77, -11.07, 36.64], [-3.33, -10.06, 36.49], [2.25, -9.69, 35.54], [2.19, -12.2, 35.29], [-0.07, -11.8, 34.3], [-4.17, -10.81, 34.14], [1.91, -12.45, 32.89], [1.72, -10.22, 32.89], [-4.49, -8.55, 32.9], [-4.17, -10.82, 31.65], [-0.07, -11.81, 31.49], [2.2, -12.2, 30.53], [2.26, -9.69, 30.27], [-3.32, -10.06, 29.27], [0.78, -11.08, 29.14], [2.56, -9.43, 27.9], [2.77, -11.65, 27.92], [1.1, -13.31, 27.91], [0.82, -11.05, 26.68], [-3.2, -10.07, 26.27], [2.33, -9.75, 25.56], [1.95, -12.44, 25.39], [-1.04, -12.77, 39.26], [-0.85, -0.24, 39.02], [-2.96, -12.13, 37.82], [-6.65, -0.77, 38.16], [-0.5, -2.42, 37.99], [-0.8, -0.2, 36.64], [-0.97, -12.78, 36.49], [-3.24, -12.41, 35.54], [-7.23, -1.33, 35.29], [-1.64, -0.93, 34.3], [-1.82, -13.53, 34.14], [0.34, -1.58, 32.89], [-3.77, -12.94, 32.89], [-2.14, -11.26, 32.9], [-1.81, -13.53, 31.65], [-1.64, -0.93, 31.49], [-7.22, -1.32, 30.53], [-3.24, -12.4, 30.26], [-0.98, -12.79, 29.28], [-0.8, -0.21, 29.15], [-2.94, -12.14, 27.88], [-6.66, -0.77, 27.9], [-0.49, -2.43, 27.96], [-0.79, -0.22, 26.7], [-0.92, -12.73, 26.33], [-3.25, -12.54, 25.51], [0.23, -1.73, 25.42], [2.1, -7.33, 39.26], [-1.63, -8.4, 39.02], [0.18, -6.69, 37.82], [0.41, -8.93, 38.16], [-1.28, -10.57, 37.99], [-1.58, -8.35, 36.64], [-5.68, -7.34, 36.49], [-0.1, -6.97, 35.54], [-0.16, -9.48, 35.29], [-2.42, -9.09, 34.3], [1.32, -8.09, 34.14], [-0.44, -9.74, 32.89], [-0.63, -7.5, 32.89], [1.0, -5.83, 32.9], [1.33, -8.1, 31.65], [-2.42, -9.09, 31.49], [-0.16, -9.48, 30.52], [-0.09, -6.97, 30.27], [-5.67, -7.36, 29.29], [-1.58, -8.35, 29.14], [0.17, -6.69, 27.91], [0.42, -8.92, 27.96], [-1.24, -10.6, 27.9], [-1.53, -8.34, 26.68], [-5.72, -7.32, 26.39], [-0.22, -6.89, 25.5], [-0.23, -9.55, 25.37]], "relaxed_positions_A": [[-1.96, -7.93, 6.82], [-0.0, -9.07, 7.45], [-1.96, -10.19, 8.98], [-1.96, -7.93, 10.48], [0.0, -9.06, 11.15], [-1.96, -7.93, 12.91], [0.0, -9.06, 13.57], [-1.96, -10.2, 15.06], [-1.96, -7.93, 16.55], [0.0, -9.06, 17.21], [-1.97, -7.87, 19.14], [0.09, -9.1, 19.67], [-1.49, -10.04, 21.15], [-1.82, -8.03, 22.6], [-0.21, -9.41, 23.76], [-3.93, -4.53, 6.82], [-1.96, -5.67, 7.45], [-3.92, -6.79, 8.98], [-3.93, -4.53, 10.48], [-1.96, -5.66, 11.15], [-3.92, -4.53, 12.91], [-1.96, -5.66, 13.57], [-3.92, -6.8, 15.06], [-3.92, -4.53, 16.55], [-1.96, -5.66, 17.21], [-3.95, -4.48, 19.18], [-1.98, -5.61, 19.68], [-4.46, -6.57, 21.36], [-3.85, -4.59, 22.5], [-1.86, -5.78, 22.14], [-5.89, -1.14, 6.82], [-3.93, -2.27, 7.45], [-5.88, -3.39, 8.98], [-5.89, -1.13, 10.48], [-3.92, -2.26, 11.15], [-5.89, -1.13, 12.91], [-3.92, -2.27, 13.57], [-5.89, -3.4, 15.06], [-5.89, -1.13, 16.55], [-3.92, -2.27, 17.21], [-5.9, -1.1, 19.26], [-3.88, -2.19, 19.7], [-6.47, -3.63, 21.33], [-6.08, -1.17, 22.48], [-4.16, -2.33, 22.2], [1.96, -7.93, 6.82], [-3.93, -9.07, 7.45], [1.96, -10.19, 8.98], [1.96, -7.93, 10.48], [-3.92, -9.06, 11.15], [1.96, -7.93, 12.91], [-3.92, -9.06, 13.57], [1.96, -10.2, 15.06], [1.96, -7.93, 16.55], [-3.92, -9.06, 17.21], [2.05, -7.96, 18.97], [-3.91, -9.03, 19.75], [1.73, -10.53, 21.3], [2.07, -7.87, 22.9], [-3.89, -9.14, 22.32], [-0.0, -4.53, 6.82], [-5.89, -5.67, 7.45], [0.0, -6.79, 8.98], [-0.0, -4.53, 10.48], [-5.88, -5.66, 11.15], [0.0, -4.53, 12.91], [-5.89, -5.66, 13.57], [0.0, -6.8, 15.06], [0.0, -4.53, 16.55], [-5.89, -5.66, 17.21], [-0.08, -4.58, 18.95], [-5.97, -5.71, 19.71], [0.41, -7.2, 21.41], [-0.1, -4.52, 22.89], [-5.7, -5.0, 23.95], [-1.96, -1.14, 6.82], [-0.0, -2.27, 7.45], [-1.96, -3.39, 8.98], [-1.96, -1.13, 10.48], [0.0, -2.26, 11.15], [-1.96, -1.13, 12.91], [0.0, -2.27, 13.57], [-1.96, -3.4, 15.06], [-1.96, -1.13, 16.55], [0.0, -2.27, 17.21], [-1.99, -1.17, 18.91], [-0.08, -2.33, 19.7], [-1.71, -3.19, 21.31], [-2.16, -1.24, 22.72], [-0.04, -2.1, 23.83], [-0.0, -11.33, 6.82], [1.96, -12.47, 7.45], [0.0, -13.59, 8.98], [-0.0, -11.33, 10.48], [1.96, -12.46, 11.15], [0.0, -11.33, 12.91], [1.96, -12.46, 13.57], [-3.92, 0.0, 15.06], [0.0, -11.33, 16.55], [1.96, -12.46, 17.21], [0.03, -11.35, 18.92], [1.97, -12.51, 19.66], [0.31, -13.44, 21.16], [-0.08, -11.47, 22.57], [1.82, -12.56, 23.77], [-3.93, -11.33, 6.82], [-1.96, -12.47, 7.45], [-3.92, -13.59, 8.98], [-3.93, -11.33, 10.48], [-1.96, -12.46, 11.15], [-3.92, -11.33, 12.91], [-1.96, -12.46, 13.57], [0.0, 0.0, 15.06], [-3.92, -11.33, 16.55], [-1.96, -12.46, 17.21], [-3.86, -11.28, 19.16], [-1.87, -12.37, 19.7], [-0.47, -0.27, 21.36], [-4.1, -11.37, 22.68], [-2.15, -12.51, 22.23], [-0.26, -4.61, 39.3], [-3.98, -5.67, 39.06], [-2.17, -3.97, 37.87], [-1.94, -6.2, 38.2], [-3.64, -7.85, 38.03], [-3.93, -5.63, 36.68], [-0.18, -4.61, 36.53], [-2.46, -4.25, 35.58], [-2.52, -6.76, 35.33], [-4.77, -6.36, 34.34], [-1.03, -5.37, 34.18], [-2.79, -7.01, 32.94], [-2.98, -4.78, 32.93], [-1.35, -3.1, 32.94], [-1.03, -5.37, 31.69], [-4.78, -6.36, 31.53], [-2.51, -6.75, 30.56], [-2.47, -4.25, 30.31], [-0.22, -4.63, 29.34], [-3.94, -5.63, 29.21], [-2.17, -3.97, 27.94], [-1.97, -6.22, 27.9], [-3.62, -7.87, 27.86], [-3.96, -5.62, 26.78], [-0.22, -4.55, 26.5], [-2.54, -4.34, 25.49], [-3.03, -7.05, 25.31], [-2.61, -1.89, 39.3], [-6.34, -2.95, 39.06], [-4.52, -1.25, 37.87], [-4.3, -3.48, 38.2], [-5.99, -5.13, 38.03], [-6.29, -2.91, 36.68], [-2.54, -1.89, 36.53], [-4.81, -1.53, 35.58], [-4.87, -4.04, 35.33], [0.72, -3.64, 34.34], [-3.38, -2.65, 34.18], [-5.15, -4.29, 32.94], [-5.34, -2.06, 32.93], [-3.71, -0.38, 32.94], [-3.38, -2.65, 31.69], [0.72, -3.65, 31.53], [-4.87, -4.03, 30.56], [-4.82, -1.53, 30.3], [-2.57, -1.92, 29.32], [-6.29, -2.91, 29.17], [-4.53, -1.26, 27.91], [-4.31, -3.49, 27.91], [-5.98, -5.16, 28.0], [-6.29, -2.92, 26.69], [-2.56, -1.89, 26.43], [-4.87, -1.56, 25.52], [-5.35, -4.52, 25.49], [-3.39, -10.04, 39.3], [0.72, -11.11, 39.06], [2.54, -9.41, 37.87], [2.77, -11.64, 38.2], [1.07, -13.28, 38.03], [0.78, -11.06, 36.68], [-3.32, -10.05, 36.53], [2.25, -9.68, 35.58], [2.19, -12.19, 35.33], [-0.06, -11.8, 34.34], [-4.17, -10.8, 34.18], [1.91, -12.45, 32.94], [1.73, -10.21, 32.93], [-4.49, -8.54, 32.94], [-4.17, -10.81, 31.69], [-0.07, -11.8, 31.53], [2.2, -12.18, 30.55], [2.25, -9.69, 30.3], [-3.34, -10.06, 29.3], [0.78, -11.07, 29.16], [2.54, -9.44, 27.93], [2.76, -11.65, 27.89], [1.1, -13.31, 27.95], [0.78, -11.02, 26.66], [-3.24, -10.05, 26.36], [2.3, -9.73, 25.55], [1.9, -12.45, 25.43], [-1.04, -12.76, 39.3], [-0.84, -0.24, 39.06], [-2.95, -12.12, 37.87], [-6.65, -0.76, 38.2], [-0.5, -2.41, 38.03], [-0.79, -0.19, 36.68], [-0.97, -12.77, 36.53], [-3.24, -12.4, 35.58], [-7.23, -1.32, 35.33], [-1.63, -0.92, 34.34], [-1.81, -13.52, 34.18], [0.34, -1.57, 32.94], [-3.77, -12.93, 32.93], [-2.14, -11.26, 32.94], [-1.81, -13.53, 31.69], [-1.64, -0.93, 31.53], [-7.22, -1.3, 30.55], [-3.24, -12.4, 30.29], [-0.99, -12.79, 29.31], [-0.8, -0.19, 29.16], [-2.95, -12.14, 27.91], [-6.66, -0.77, 27.89], [-0.48, -2.42, 27.98], [-0.81, -0.21, 26.68], [-0.93, -12.72, 26.41], [-3.24, -12.52, 25.54], [0.23, -1.73, 25.44], [2.1, -7.33, 39.3], [-1.63, -8.39, 39.06], [0.18, -6.69, 37.87], [0.41, -8.92, 38.2], [-1.28, -10.57, 38.03], [-1.58, -8.34, 36.68], [-5.68, -7.33, 36.53], [-0.1, -6.96, 35.58], [-0.16, -9.47, 35.33], [-2.42, -9.08, 34.34], [1.33, -8.08, 34.18], [-0.44, -9.73, 32.94], [-0.63, -7.49, 32.93], [1.0, -5.82, 32.94], [1.33, -8.09, 31.69], [-2.42, -9.08, 31.53], [-0.15, -9.46, 30.55], [-0.1, -6.97, 30.29], [-5.68, -7.36, 29.32], [-1.58, -8.35, 29.17], [0.17, -6.69, 27.94], [0.4, -8.91, 27.93], [-1.26, -10.57, 27.94], [-1.57, -8.3, 26.69], [-5.73, -7.32, 26.42], [-0.25, -6.87, 25.48], [-0.32, -9.56, 25.41]], "largest_force_eV_per_A": 0.048}, "run_times": ["structure search with the learned potential PET-MAD and D3 (255 atoms): 624 s on 16 vCPUs (AMD EPYC).", "r²SCAN+rVV10 potentials and edges of a bulk crystal in our DFT code (5 atoms): 6 s on 16 vCPUs (AMD EPYC).", "HSE06 band edges of a bulk crystal in our DFT code (5 atoms): 7 s on 16 vCPUs (AMD EPYC).", "r²SCAN+rVV10 relaxation of a slab in our DFT code, 7 runs (120 to 255 atoms): 42 to 2,157 s each on 16 vCPUs (AMD EPYC, Intel Xeon).", "r²SCAN+rVV10 single point of a slab in our DFT code, 3 runs (255 atoms): 343 to 470 s each on 60 vCPUs (AMD EPYC, Intel Xeon).", "r²SCAN+rVV10 single point of a slab in our DFT code, 4 runs (120 to 135 atoms): 261 to 538 s each on 16 vCPUs (Intel Xeon)."]}